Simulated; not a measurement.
{"series": "Ordered monolayers: R–SH → RS* + H*; bare RuO₂(110); 3.40 molecules per nm²", "what_changes": "the tail", "about": "These values are gathered from the members' own records, and the series may have further members that aren't given here. A pair of members is compared in the methods that have both. The methods disagree on it if two put it in opposite orders, each by more than any stated margin, and it's otherwise too close to tell if one is within that margin. Signs are counted likewise. A percentage is null where the mean size is within the margin. Agreement between methods doesn't show that they're right.", "quantities": [{"quantity": "the energy of the equation, per molecule, in eV", "methods_and_checks": ["Plane-wave PAW DFT in VASP 6.6.1, at 0 K with no vibrations. rev-vdW-DF2 relaxed the structures, and r²SCAN+rVV10, optB88-vdW and BEEF-vdW are single points on those. These calculations missed our marks against measured monolayers, as their changes of work function are off by 69 to 87%, mostly too negative, and their energies are unchecked. A second, harder search of 55 random layers found a packing over 0.1 eV lower for 3 of them, by up to 0.3 eV (16%). It moved their changes of work function, which depend strongly on the packing, by about 0.14 eV (12%) on average, and by up to 1.6 eV."], "members": [{"member": "R = butyl", "note": "A run with spin in rev-vdW-DF2, on the relaxations' k-points, kept 0.8 μB a cell, which the values leave out.", "rev-vdW-DF2": -2.33, "r²SCAN+rVV10": -2.51, "optB88-vdW": -2.5, "BEEF-vdW": -1.8}, {"member": "R = phenyl", "note": "A run with spin in rev-vdW-DF2, on the relaxations' k-points, kept 1.2 μB a cell, which the values leave out.", "rev-vdW-DF2": -2.25, "r²SCAN+rVV10": -2.44, "optB88-vdW": -2.42, "BEEF-vdW": -1.72}, {"member": "R = octyl", "note": "A run with spin in rev-vdW-DF2, on the relaxations' k-points, kept 0.8 μB a cell, which the values leave out.", "rev-vdW-DF2": -2.65, "r²SCAN+rVV10": -2.84, "optB88-vdW": -2.95, "BEEF-vdW": -2.05}, {"member": "R = 1H,1H,2H,2H-perfluorodecyl", "note": "A run with spin in rev-vdW-DF2, on the relaxations' k-points, kept 0.8 μB a cell, which the values leave out.", "rev-vdW-DF2": -2.71, "r²SCAN+rVV10": -3.07, "optB88-vdW": -3.21, "BEEF-vdW": -2.4}, {"member": "R = dodecyl", "note": "A run with spin in rev-vdW-DF2, on the relaxations' k-points, kept 0.8 μB a cell, which the values leave out.", "rev-vdW-DF2": -2.98, "r²SCAN+rVV10": -3.16, "optB88-vdW": -3.41, "BEEF-vdW": -2.34}, {"member": "R = octadecyl", "note": "A run with spin in rev-vdW-DF2, on the relaxations' k-points, kept 1.8 μB a cell, which the values leave out.", "rev-vdW-DF2": -3.48, "r²SCAN+rVV10": -3.67, "optB88-vdW": -4.13, "BEEF-vdW": -2.76}], "agreement": {"margin": 0.1, "all methods": {"on_each_member's_sign": {"agree": 6, "disagree": 0}, "on_each_pair's_order": {"agree": 12, "disagree": 0, "too_close_to_tell": 3}}, "r²SCAN+rVV10 against rev-vdW-DF2": {"on_each_member's_sign": {"agree": 6, "disagree": 0}, "on_each_pair's_order": {"agree": 12, "disagree": 0, "too_close_to_tell": 3}, "mean_difference": -0.215, "mean_absolute_difference_as_percent_of_the_mean_size": 7.9, "mean_absolute_difference_in_changes_between_members_as_percent_of_their_mean_size": 11.4}, "optB88-vdW against rev-vdW-DF2": {"on_each_member's_sign": {"agree": 6, "disagree": 0}, "on_each_pair's_order": {"agree": 13, "disagree": 0, "too_close_to_tell": 2}, "mean_difference": -0.37, "mean_absolute_difference_as_percent_of_the_mean_size": 13.5, "mean_absolute_difference_in_changes_between_members_as_percent_of_their_mean_size": 43.1}, "BEEF-vdW against rev-vdW-DF2": {"on_each_member's_sign": {"agree": 6, "disagree": 0}, "on_each_pair's_order": {"agree": 12, "disagree": 0, "too_close_to_tell": 3}, "mean_difference": 0.555, "mean_absolute_difference_as_percent_of_the_mean_size": 20.3, "mean_absolute_difference_in_changes_between_members_as_percent_of_their_mean_size": 30.0}}}, {"quantity": "the change of work function, in eV", "methods_and_checks": ["Plane-wave PAW DFT in VASP 6.6.1, at 0 K with no vibrations. rev-vdW-DF2 relaxed the structures, and r²SCAN+rVV10, optB88-vdW and BEEF-vdW are single points on those. These calculations missed our marks against measured monolayers, as their changes of work function are off by 69 to 87%, mostly too negative, and their energies are unchecked. A second, harder search of 55 random layers found a packing over 0.1 eV lower for 3 of them, by up to 0.3 eV (16%). It moved their changes of work function, which depend strongly on the packing, by about 0.14 eV (12%) on average, and by up to 1.6 eV."], "members": [{"member": "R = butyl", "note": "A run with spin in rev-vdW-DF2, on the relaxations' k-points, kept 0.8 μB a cell, which the values leave out.", "rev-vdW-DF2": -0.84, "r²SCAN+rVV10": -0.75, "optB88-vdW": -0.82, "BEEF-vdW": -0.75}, {"member": "R = phenyl", "note": "A run with spin in rev-vdW-DF2, on the relaxations' k-points, kept 1.2 μB a cell, which the values leave out.", "rev-vdW-DF2": -1.27, "r²SCAN+rVV10": -1.22, "optB88-vdW": -1.26, "BEEF-vdW": -1.18}, {"member": "R = octyl", "note": "A run with spin in rev-vdW-DF2, on the relaxations' k-points, kept 0.8 μB a cell, which the values leave out.", "rev-vdW-DF2": -0.85, "r²SCAN+rVV10": -0.75, "optB88-vdW": -0.83, "BEEF-vdW": -0.76}, {"member": "R = 1H,1H,2H,2H-perfluorodecyl", "note": "A run with spin in rev-vdW-DF2, on the relaxations' k-points, kept 0.8 μB a cell, which the values leave out.", "rev-vdW-DF2": 0.32, "r²SCAN+rVV10": 0.43, "optB88-vdW": 0.35, "BEEF-vdW": 0.43}, {"member": "R = dodecyl", "note": "A run with spin in rev-vdW-DF2, on the relaxations' k-points, kept 0.8 μB a cell, which the values leave out.", "rev-vdW-DF2": -0.89, "r²SCAN+rVV10": -0.8, "optB88-vdW": -0.88, "BEEF-vdW": -0.81}, {"member": "R = octadecyl", "note": "A run with spin in rev-vdW-DF2, on the relaxations' k-points, kept 1.8 μB a cell, which the values leave out.", "rev-vdW-DF2": -0.94, "r²SCAN+rVV10": -0.87, "optB88-vdW": -0.93, "BEEF-vdW": -0.86}], "agreement": {"margin": 0.3, "all methods": {"on_each_member's_sign": {"agree": 6, "disagree": 0}, "on_each_pair's_order": {"agree": 9, "disagree": 0, "too_close_to_tell": 6}}, "r²SCAN+rVV10 against rev-vdW-DF2": {"on_each_member's_sign": {"agree": 6, "disagree": 0}, "on_each_pair's_order": {"agree": 9, "disagree": 0, "too_close_to_tell": 6}, "mean_difference": 0.085, "mean_absolute_difference_as_percent_of_the_mean_size": 10.0, "mean_absolute_difference_in_changes_between_members_as_percent_of_their_mean_size": 4.7}, "optB88-vdW against rev-vdW-DF2": {"on_each_member's_sign": {"agree": 6, "disagree": 0}, "on_each_pair's_order": {"agree": 9, "disagree": 0, "too_close_to_tell": 6}, "mean_difference": 0.0167, "mean_absolute_difference_as_percent_of_the_mean_size": 2.0, "mean_absolute_difference_in_changes_between_members_as_percent_of_their_mean_size": 1.7}, "BEEF-vdW against rev-vdW-DF2": {"on_each_member's_sign": {"agree": 6, "disagree": 0}, "on_each_pair's_order": {"agree": 9, "disagree": 0, "too_close_to_tell": 6}, "mean_difference": 0.09, "mean_absolute_difference_as_percent_of_the_mean_size": 10.6, "mean_absolute_difference_in_changes_between_members_as_percent_of_their_mean_size": 2.2}}}]}